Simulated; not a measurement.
{"reaction": "HfCl4 + Si(CH3)(OSiH3)3 → Hf(CH3)Cl3 + SiCl(OSiH3)3", "site": "Si(CH3)(OSiH3)3 stands for a methyl. The surface is a low-k SiOCH.", "what": "Exchange. It breaks Hf–Cl and Si–C, and makes Hf–C and Si–Cl.", "about": "In area-selective deposition, unwanted growth often starts at a few sites or flaws of the surface that should stay bare. This is one first reaction at such a site, of a precursor, a fragment of one, an inhibitor, a co-reactant or a by-product. The second reactant is a small molecule that stands for one site of a surface, and its other groups only cap the bonds that would go on into the solid. It's free in the gas, so it lacks the solid's stiffness, crowding and neighbouring sites, and a cap that bends round and binds can set a value or a trend. Each molecule is taken as a monomer, though some dimerise, as many of Al's do. The entropies and rates are those of two free molecules, so they don't give a chance of sticking to a surface. The reaction was listed by rule, so the same pair may react faster in another way, and its molecules may never have been made. A complex may be held by a cap, and needn't be the lowest. Formulas show which atoms were joined at the start, and no multiple bonds.", "method": {"program": "PySCF 2.15.1, in Gaussian basis sets with density fitting. Elements beyond Kr have scalar-relativistic core potentials, and lighter ones no relativity.", "search": "The learned potential OrbMol-v2 searched each molecule's shapes, conformers and spins. It sought the path from random guesses with the bonds half made, and by drawing the free molecules together, and followed each saddle down on both sides. Isomers of one complex are taken to interconvert freely.", "structures": "The lowest few forms of each molecule and the lowest path's saddles were relaxed in ωB97X-D3(BJ), in def2-TZVP with def2-SVP on C and H. So were that path's intermediates, and the reactants' complex and the deepest one where the potential binds them by over 34 kJ/mol, in one whole spin. That functional also gave the harmonic vibrations (by finite differences), the dipoles, the Mayer bond orders and the Hirshfeld charges, whose free atoms are spherical, spin-restricted Hartree–Fock ones.", "energies": "Single points on those structures in def2-TZVPD, with no counterpoise correction. ωB97M-V is the main method, and each molecule has the spin that is lowest in it. Open shells are unrestricted, and so is a singlet saddle, pair's complex or molecule with a partly filled d shell, where ωB97X-D3(BJ) finds that lower. Those states were tested for stability only in that functional, from which the others start. The d⁰ molecules of Cr, Ru and Os were tested too, unless a doubt says otherwise, but are taken as open shells only where all four functionals prefer that by 8 kJ/mol or more, since exact exchange favours it. Other singlet molecules are restricted and untested. r²SCAN has no exact exchange, and usually puts barriers too low. Spin–orbit coupling is left out, but for the levels of free O, OH and halogen atoms, which are from separate first-order PBE0 runs in our DFT code.", "CCSD(T)": "On restricted Hartree–Fock orbitals with a frozen core, in def2-TZVPP, plus MP2's change on going to def2-QZVPP. It isn't extrapolated to a complete basis. Transition metals' outer s and p shells, and the d shells of Ga to Br and In to I, are correlated in these valence bases with no counterpoise correction, which overbinds their saddles and complexes (by up to 26 kJ/mol, or 39%, in a few tests in MP2).", "thermal_terms": "Ideal gases at 1 bar, of rigid rotors with unscaled harmonic vibrations, each in one conformer. The entropy of modes under about 100 cm⁻¹ is damped by Grimme's formula. All the methods share these terms.", "rates": "Transition-state theory from the free reactants over each saddle, with Eckart's tunnelling. That is in series with their meeting, as hard spheres 5 Å across, and with the products' parting, by detailed balance with such a meeting (or for a single product, with its falling apart at kT/h). They're forward rates, in the limit of high pressure, with any complex in a steady state. An error of 10 kJ/mol changes one eightfold at 300 °C. The shared entropies' error can be tenfold too, and isn't in the spread."}, "known_errors": ["Against measurements on small molecules, ωB97M-V missed three of our five marks. Its reaction enthalpies are off by 7 kJ/mol on average (8%) in 27 cases with no transition metal, which passed, and by 20 (24%) in 14 with one, which missed. Its 16 rates of abstraction are off threefold on average, which passed. Its 12 other rates are off twentyfold, and their changes between like cases by 106%, which missed. The worst are its only two of transition metals: Ti(NMe2)4 with NH3 is ten million times too slow, for no known reason, and Fe(CO)4 with H2, which changes spin, 20,000 times too fast. Its 20 activation energies are off by 7 kJ/mol (42%), which missed. In that order CCSD(T), which lacks that Ti case, is off by 6%, 16%, elevenfold, eightfold and 21%. Four more cases have no calculated rate. Nearly all the rates are of silanes and germanes, and none is of Mo, W, Ru, Rh or Ir, nor of an exchange between centres, a silylation, an addition to an oxo or a transfer of O.", "In 47 random cases with a rate, most of them small, a separate search from other random starts gave one over ten times higher in 1 (2%), by 300,000 times, and over ten times lower in 2.", "DFT refines only the potential's lowest saddle for a stage, unless that fails. ", "No site's model was checked against a measurement on a surface. So a small difference between two sites may be chance."], "molecules": {"HfCl4": {"spin": "singlet", "reacting_bonds": ["Hf–Cl 2.31 Å, order 1.17"], "charges_e": ["Hf +0.66"], "dipole_D": 0.0, "symmetry_number": 12}, "Si(CH3)(OSiH3)3": {"spin": "singlet", "reacting_bonds": ["Si–C 1.84 Å, order 1.22"], "charges_e": ["Si +0.57"], "dipole_D": 0.15, "symmetry_number": 3}, "Hf(CH3)Cl3": {"spin": "singlet", "reacting_bonds": ["Hf–C 2.17 Å, order 1.10"], "charges_e": ["Hf +0.68"], "dipole_D": 1.23, "symmetry_number": 3}, "SiCl(OSiH3)3": {"spin": "singlet", "reacting_bonds": ["Si–Cl 2.06 Å, order 1.12"], "charges_e": ["Si +0.57"], "dipole_D": 0.12, "symmetry_number": 3}}, "reaction_enthalpy_at_298_K_kJ_mol": {"ωB97M-V": 93.1, "PW6B95-D3(BJ)": 98.0, "PBE0-D3(BJ)": 95.0, "r²SCAN-D4": 94.8, "CCSD(T)": 93.7, "range": "4.9 kJ/mol, 5% of their mean size", "signs": "agree"}, "of_which_zero_point_kJ_mol": -6.6, "reaction_entropy_at_298_K_J_mol_K": 34.1, "ωB97M-V_reaction_free_energy_at_1_bar_kJ_mol": {"100 °C": 81.0, "200 °C": 78.3, "300 °C": 75.8, "400 °C": 73.3}, "paths": [{"whole_spin": "singlet", "tries": 224, "path": "The lowest found. A lower one may exist.", "stages": [{"imaginary_mode_cm-1": "144i", "enthalpy_over_the_free_reactants_at_298_K_kJ_mol": {"ωB97M-V": 118.3, "PW6B95-D3(BJ)": 113.6, "PBE0-D3(BJ)": 123.6, "r²SCAN-D4": 132.2, "range": "18.6 kJ/mol, 15% of their mean size", "signs": "agree"}, "of_which_zero_point_kJ_mol": 4.8, "entropy_at_298_K_J_mol_K": -212.6, "parting": ["Hf–Cl 2.80 Å, order 0.30", "Si–C 2.41 Å, order 0.41"], "forming": ["Hf–C 2.31 Å, order 0.75", "Si–Cl 2.11 Å, order 0.93"], "other_bonds_between_the_two": ["Hf–Si 2.93 Å, order 0.12", "Hf–O 2.25 Å, order 0.35"], "charge_on_the_first_reactants_atoms_e": -0.03, "structure_Å": "Hf 0.00 0.00 0.00; Cl 1.12 1.58 1.38; Cl 0.47 0.73 -2.16; Cl -0.15 -1.53 2.34; Cl -2.24 0.61 0.37; C -0.42 -2.20 -0.58; H -0.94 -3.02 -0.07; H 0.18 -2.61 -1.41; H -1.25 -1.64 -1.07; Si 1.32 -2.38 1.08; O 2.53 -2.53 2.19; Si 2.83 -2.17 3.77; H 4.26 -2.50 4.02; H 2.58 -0.73 4.04; H 1.96 -3.00 4.65; O 1.95 -1.10 0.21; Si 3.52 -0.46 0.35; H 3.79 -0.01 1.73; H 3.57 0.65 -0.62; H 4.43 -1.55 -0.04; O 1.25 -3.89 0.52; Si 2.16 -5.20 0.99; H 1.66 -6.35 0.20; H 3.59 -4.96 0.69; H 1.98 -5.46 2.44"}], "lowest_complexes_found": [{"what": "the reactants' complex", "enthalpy_over_the_free_reactants_at_298_K_kJ_mol": {"ωB97M-V": -56.1, "PW6B95-D3(BJ)": -56.5, "PBE0-D3(BJ)": -49.4, "r²SCAN-D4": -42.6, "range": "13.9 kJ/mol, 27% of their mean size", "signs": "agree"}, "entropy_at_298_K_J_mol_K": -184.8, "parting": ["Hf–Cl 2.34 Å, order 1.05", "Si–C 1.83 Å, order 1.27"], "forming": ["Hf–C 4.15 Å, order 0.00", "Si–Cl 3.41 Å, order 0.04"], "other_bonds_between_the_two": ["Hf–O 2.30 Å, order 0.32"], "charge_on_the_first_reactants_atoms_e": -0.11}]}], "rates": {"°C": [100, 200, 300, 400], "log10_rate_constant_cm3_per_molecule_and_s": {"ωB97M-V": [-34.0, -30.3, -27.8, -26.0], "PW6B95-D3(BJ)": [-33.4, -29.8, -27.3, -25.6], "PBE0-D3(BJ)": [-34.8, -30.9, -28.3, -26.4], "r²SCAN-D4": [-36.0, -31.8, -29.0, -27.0], "range": [2.6, 2.0, 1.7, 1.4]}, "ωB97M-V_log10_chance_per_collision": [-24.3, -20.6, -18.2, -16.4], "ωB97M-V_limited_at_300_°C_by": "a saddle", "ωB97M-V_tunnelling_factor_at_the_highest_saddle": [1.0, 1.0, 1.0, 1.0]}, "doubts": ["Some of these results are doubtful; see the notes after them."], "notes_on_the_results": {"doubts": ["The highest saddle is also held by another of the model's groups (Hf–O 2.25 Å, order 0.35). Unless that is a neighbouring group of the site itself, a surface may not offer it, so the saddle may lie too low."]}, "run_times": ["search over shapes, conformers and spins, with the learned potential OrbMol-v2, 4 runs (5 to 20 atoms): 17 to 109 s each on 4 vCPUs (AMD EPYC, Intel Xeon).", "ωB97X-D3(BJ) relaxations and vibrations, and single points in four functionals, in PySCF, 2 runs (5 to 8 atoms): 173 to 181 s each on 8 vCPUs (AMD EPYC).", "ωB97X-D3(BJ) relaxations and vibrations, and single points in four functionals, in PySCF, 2 runs (17 to 20 atoms): 697 to 846 s each on 16 vCPUs (AMD EPYC).", "search for a reaction's path, with the learned potential OrbMol-v2, 2 runs (25 atoms): 965 to 1,655 s each on 16 vCPUs (AMD EPYC).", "ωB97X-D3(BJ) saddle search and vibrations, and single points in four functionals, in PySCF (25 atoms): 3,416 s on 32 vCPUs (Intel Xeon).", "ωB97X-D3(BJ) relaxation of a complex, its vibrations, and single points in four functionals, in PySCF (25 atoms): 4,538 s on 32 vCPUs (AMD EPYC).", "CCSD(T) in a triple-zeta basis, and MP2 in that and a quadruple-zeta one, in PySCF, 2 runs (5 to 8 atoms): 256 to 671 s each on 8 vCPUs (AMD EPYC, Intel Xeon).", "CCSD(T) in a triple-zeta basis, and MP2 in that and a quadruple-zeta one, in PySCF, 2 runs (17 to 20 atoms): 2,468 to 6,911 s each on 32 vCPUs (AMD EPYC)."]}